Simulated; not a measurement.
{"formula": "LiBa3PtO6", "space_group": "R-3c", "property": "magnetic ordering temperature, exchange couplings and magnons", "method": {"name": "r²SCAN linear response, with a classical Monte Carlo", "program": "The DFT code and UppASD 6.0.2"}, "notes": ["These values belong to the calculated collinear order, which may well not be the real one, and another order would have others.", "The spins are turned slightly, with all the electrons free to relax, and the energy is mapped on E = −Σ J e·e over pairs of unit vectors, so a positive J favours parallel spins.", "The Curie–Weiss temperature is much rougher than an ordering temperature, and can have the wrong sign where couplings compete.", "A coupling's neighbours are the number of such pairs that an atom of its first site has, on average.", "The values leave out spin–orbit coupling.", "The remaining notes are on the crystal's structure and ground state.", "Without a U, r²SCAN can turn an insulating oxide or halide with moments into a metal.", "The magnetic orders were compared without spin–orbit coupling, which is strong on Pt, and can change which is lowest.", "r²SCAN can give a metal moments that are too large, or that the real one lacks, and can choose the wrong order."], "caution": "Some of these results are doubtful; see the notes after them.", "values": {"curie_temperature_K": 102, "mean_field_temperature_K": 157, "curie_weiss_temperature_K": 157, "model_keeps_the_order": true, "magnon_bandwidth_meV": 176, "spin_wave_stiffness_meV_Å2": 342, "exchange_stiffness_pJ_per_m": 0.8, "mean_spins_with_what_they_induce_μB": {"Pt": 1.0}, "chief_couplings": [{"pair": "Pt–Pt", "distance_Å": 5.75, "neighbours": 2, "J_meV": 13.4}, {"pair": "Pt–Pt", "distance_Å": 6.16, "neighbours": 6, "J_meV": 3.0}, {"pair": "Pt–Pt", "distance_Å": 7.0, "neighbours": 6, "J_meV": -0.14}, {"pair": "Pt–Pt", "distance_Å": 9.64, "neighbours": 6, "J_meV": -0.24}, {"pair": "Pt–Pt", "distance_Å": 11.5, "neighbours": 2, "J_meV": -0.5}]}, "structure": {"cell": {"a": 10.141, "c": 11.496}, "sites": [["Li", "6a", 0, 0, 0.25], ["Ba", "18e", 0.3576, 0, 0.25], ["Pt", "6b", 0, 0, 0], ["O", "36f", 0.0163, 0.1648, 0.3941]], "relaxed_in": "r²SCAN", "starting_structure": "a guess, made by putting other elements into another crystal's structure, and relaxing or resizing it with learned potentials"}, "ground_state": {"method": "r²SCAN", "program": "dft", "energy_above_hull_meV_per_atom": 0, "magnetic_order": "ferromagnetic"}, "notes_on_the_results": {"notes": ["An oxide or a halide without a gap is often a false metal, whose couplings can be far from the real crystal's.", "In this calculation it is a metal.", "All of one atom's couplings add up to: Pt +40.6 meV. The model fades them out between 12 and 24 Å, and each sum is of the faded ones, though the chief couplings are given whole.", "In the model this order is stable against every small turn, so no spiral, canting or other order lies lower.", "Moments this small change their size as they turn, which the model leaves out, so the temperatures may be wrong by a factor of two or more.", "The magnons are from linear spin-wave theory without anisotropy. Their stiffness is the geometric mean of three principal values that run from 250 to 660 meV Å². The higher magnons would be broadened by the electrons' spin flips. The model holds these small moments at a fixed size, so its magnons may be far off.", "The response is on a k-mesh of 250 points, with a smearing of 0.1 eV.", "A metal's distant couplings converge slowly. In our test on 142 metals of up to 16 atoms, by the force theorem, a k-mesh 1.5 times as fine, with the couplings faded out by 36 Å, changed the mean-field temperature by a median 1%. It changed those stiffnesses and magnon speeds that we would give as values by a median 3%, and one in ten by over 14%, and it reversed the order's stability against small turns in 9 of the metals.", "The remaining notes are on the crystal's structure and ground state.", "The Pt ions lie on a symmetry axis and, by a rough count from the net moment, may have their d level partly filled. Uniform strains that split it led to no clearly lower state, but no run started from a Jahn–Teller distortion that alternates from ion to ion. So r²SCAN could have missed a gap that needs such a distortion, or an order of the orbitals or charges.", "The ground state's Fermi level lies about 0.3 eV below a gap of about 2.8 eV, with 2 holes between them for every 22 atoms.", "Spin–orbit coupling takes the ground state's largest spin moment from 0.32 to 0.18 μB."]}, "run_times": {"this_property": ["r²SCAN single point with exchange couplings (22 atoms, 250 k-points, spin-polarised): 6.3 min on 8 vCPUs (Intel Xeon).", "UppASD, classical Heisenberg Monte Carlo temperature scan with the model's ground state and spin waves (2 spins and 332 couplings per cell, supercells of some thousands of spins): 2.3 min on 2 vCPUs (AMD EPYC).", "Together these used 55 vCPU-minutes."]}}